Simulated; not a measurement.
{"material": "P4₂/mnm V₈N(110) on Fm-3m NiO(100)", "family": "metals on semiconductors and insulators", "design": {"substrate": "NiO", "film": "V8N", "fit": 1}, "method": "One abrupt interface between two stoichiometric slabs in vacuum, at 0 K, with the film strained to the substrate. Indices are on the axes of each space group's standard setting. Each crystal was relaxed beforehand in r²SCAN+rVV10 in VASP. The learned potential PET-MAD ranked its faces and endings, and with D3 chose the arrangement, and but for magnetic metals and some other magnets set the film's thinning and inner displacements and each slab's far face, which DFT holds as they are. r²SCAN+rVV10 in our DFT code (PAW, 480 eV, dipole correction) relaxed up to 6 Å on each side of the interface, and the same atoms of each slab alone, for up to three pairs of endings. The values are those of the pair with the highest work of separation less the cost of its two cuts, which is the potential's less what the bare slabs gain in DFT. Band edges are those of the unstrained bulk crystals in HSE06, plus any spin–orbit shift from r²SCAN in VASP, lined up by the atoms' potentials in each slab's middle, and followed to the interface along any field there.", "check_against_measurements": {"summary": "The barriers were compared with published measurements on 249 pairs, whatever face was measured and with a pair's two barriers related by its measured gap, and were 0.45 eV off for electrons and 0.53 for holes (root mean square), with the largest misses on wide gaps. Their differences between two substrates under one metal beat predicting none, though for electrons only narrowly without the gaps of over 5 eV, but those between two metals on one substrate didn't: they were 0.44 eV off against 0.38, though 70% of those measured at 0.2 eV or more had the right sign. The works were compared with those of 62 pairs, mostly from liquid drops on ceramics or glass and then raised by 28% (the median by which the solid metals' calculated surface energies exceed their liquids' measured surface tensions), and were 0.76 J/m² too high on average, most of all on nitrides, SiC and diamond, and their differences were worse than predicting none (1.04 against 0.54 J/m²). The dipole is unchecked. Where two metals' barriers were calculated to differ by 0.65 eV or more, the measured difference was typically a third of that, so a ranking of metals is the calculation's, and may not hold in real contacts. The 25 electron barriers that were calculated at 0.6 eV or less, with 1.5 eV or more for holes, were 0.5 eV too low on average. About a fifth of the library was added after this comparison: most of its magnets, ordered alloys and semimetals, every crystal of over 24 atoms, and those with Pr, Nd or a noble gas. Eleven electron barriers with those metals, seven of them Cr's, were then 0.77 eV off, or 0.43 without Cr on BN, which was 2.2 eV too low. Three more were stopped unfinished.", "properties": {"electron barrier": {"bar": "missed, with an error in a change of substrate of 0.63 eV, against a bar of 0.40 and 1.31 for predicting no change", "least_change_taken_as_resolved": "0.65 eV"}, "hole barrier": {"bar": "missed, with an error in a change of substrate of 0.80 eV, against a bar of 0.40 and 1.71 for predicting no change", "least_change_taken_as_resolved": "0.8 eV"}}, "failed": {"a barrier's change between two metals on one substrate": "an error of 0.44 eV, against a bar of 0.40 and 0.38 for predicting no change", "work of separation": "an error in a change of 1.04 J/m², against a bar of 0.45 and 0.54 for predicting no change"}}, "known_limit": "Against measurements of liquid metals on crystals with a gap, this method's works of separation did worse than predicting no change. They are those of ideal, clean faces, and can be many times the measured ones, above all on diamond, SiC and nitrides. Our DFT code often warns that a k-mesh, which is shifted off Γ, lacks the crystal's symmetry. For 107 bulk crystals with that warning, the HSE06 gaps were within 0.1 eV of VASP's. Its effect on the slabs is untested.", "warnings": ["HSE06 can miss a magnet's gap by over 1 eV. It makes those of iron(III)'s and chromium(III)'s oxides too wide, and those of manganese(II)'s compounds too narrow.", "Nothing tests how far the two crystals would react in time, or whether this interface could be grown. Other faces, endings or oxygen contents can give very different values."], "substrate": {"formula": "NiO", "space_group": "Fm-3m", "lattice_lengths_A": [4.149, 4.149, 4.149], "face": "(100)", "cells_in_the_ending": 1, "outer_planes_before_relaxing": "Ni₂O₂, Ni₂O₂ at 2.1 Å", "on_the_relaxed_bare_face": "each element's outermost atom lies at a depth of 0.0 Å for O and 0.0 Å for Ni", "space_group_note": "The group is that without the spins. The cell was relaxed in a magnetic order of lower symmetry.", "hse06_gap_eV": 4.63, "r2scan_rvv10_gap_without_spin_orbit_coupling_eV": 2.4, "spin_orbit_coupling_included": false, "bare_ionisation_energy_eV": 6.06, "bare_electron_affinity_eV": 1.43}, "film": {"formula": "V8N", "space_group": "P4_2/mnm", "lattice_lengths_A": [8.673, 8.673, 2.954], "face": "(110)", "cells_in_the_ending": 1, "outer_planes_before_relaxing": "V₂, V at 0.3 Å, V₄ at 1.5 Å, V at 2.6 Å (the cut goes through a plane of V₃, and leaves it partly filled, with V₂)", "on_the_relaxed_bare_face": "each element's outermost atom lies at a depth of 0.0 Å for V and 4.5 Å for N", "note": "The lattice lengths are the unstrained crystal's, and the bare levels the strained film's.", "bare_work_function_eV": 4.03}, "fit": "1 cell of V₈N(110) on 2 of NiO(100), with [001] along [011], in 34.4 Å² and 108 atoms; the film is strained by −0.6% and −4.4% in the plane and +2.4% along its normal", "values": {"electron_barrier_eV": 2.4, "hole_barrier_eV": 2.23, "work_of_separation_J_per_m2": 4.04, "shortest_distance_across_A": 1.88, "interface_dipole_eV": 0.2}, "standard_errors": {}, "definitions": {"electron_barrier_eV": "The substrate's conduction edge less the Fermi level.", "hole_barrier_eV": "The Fermi level less the substrate's valence edge.", "work_of_separation_J_per_m2": "The energy to part the interface into two relaxed slabs, with the film still strained.", "shortest_distance_across_A": "The shortest distance between an atom of the substrate and one of the film.", "interface_dipole_eV": "How far joining raises the film's levels against the substrate's, from where a common vacuum level puts them."}, "search": ["the learned potential PET-MAD, with D3's dispersion, relaxed 30 placings of 3 pairs of endings, and has a work of separation of 2.32 J/m² for this one", "NiO ends, before relaxing and in one cell of its face, in Ni₂O₂, Ni₂O₂ at 2.1 Å", "V₈N ends, before relaxing and in one cell of its face, in V₂, V at 0.3 Å, V₄ at 1.5 Å, V at 2.6 Å (the cut goes through a plane of V₃, and leaves it partly filled, with V₂)", "the potential has no spin, and was given Mg in place of Ni"], "other_endings": ["in the same DFT with V₈N ending in V₃, V₄N₂ at 1.6 Å, V₃ at 3.1 Å, which ranks 0.26 J/m² behind: electron barrier 2.25 eV, hole barrier 2.38 eV, dipole +0.09 eV and work of separation 3.99 J/m², with a bare work function of 3.77 eV for V₈N and V–O nearest across (its joined cell's furthest atom, of Ni, moved 0.18 Å)", "1 more pair of endings gave no result in DFT"], "bonding": "shortest distance across 1.88 Å (V–O, the film's atom first); contacts within 1.17 times their covalent radii and 0.7 Å of both atoms' shortest: V–O 8.7 per nm² at 1.88–1.91 Å, V–Ni 11.6 per nm² at 2.90–3.18 Å", "magnetism": ["bulk NiO is antiferromagnetic, with 1.6 µB on Ni, which came lowest from 3 collinear starts in VASP's r²SCAN before it was relaxed, by 170 meV for each magnetic atom; longer and non-collinear orders weren't tried, and the real crystal's may differ", "in our DFT code's spheres, which differ from VASP's, its magnetic atoms nearest the interface have 1.3 µB on Ni, against 1.6 µB on Ni at the bare face; inside the slab they have 1.6 µB on Ni", "NiO's cells are counted as magnetic ones, and its slab's moments needn't cancel", "with spins started as in the bulk, the joined cell has 0.5 µB, and its parts 0.0"], "moments_of_the_structures_atoms_bohr_magnetons": [1.56, 0.06, -1.56, -0.06, 1.58, -0.03, -1.58, 0.03, 1.56, 0.0, -1.57, 0.0, 1.57, -0.0, -1.57, 0.0, 1.57, -0.0, -1.57, -0.0, 1.57, 0.0, -1.57, -0.0, 1.57, 0.01, -1.57, 0.0, 1.58, 0.01, -1.58, 0.01, 1.33, -0.07, -1.28, 0.03, 1.56, 0.06, -1.56, -0.06, 1.58, -0.03, -1.58, 0.03, 1.56, -0.0, -1.57, -0.0, 1.57, -0.0, -1.57, 0.0, 1.57, 0.0, -1.57, 0.0, 1.57, -0.0, -1.57, 0.0, 1.57, -0.01, -1.57, -0.01, 1.56, -0.03, -1.58, 0.01, 1.3, 0.0, -1.32, 0.06, -1.19, 0.62, 0.61, 0.28, 0.24, -0.03, 0.02, 0.19, -0.3, -0.32, -0.07, -0.1, -0.09, -0.02, -0.03, -0.01, 0.05, 0.08, -0.02, 0.05, -0.01, 0.01, -0.0, 0.0, 0.0, -0.09, -0.07, -0.06, -0.03, 0.01, -0.01, 0.37, -0.06, 0.29, -0.21, 0.24], "structure": {"cell_A": [[2.936, 0.0, 0.0], [0.0, 11.725, 0.0], [0.0, 0.0, 44.8]], "symbols": "Ni O Ni O Ni O Ni O Ni O Ni O Ni O Ni O Ni O Ni O Ni O Ni O Ni O Ni O Ni O Ni O Ni O Ni O Ni O Ni O Ni O Ni O Ni O Ni O Ni O Ni O Ni O Ni O Ni O Ni O Ni O Ni O Ni O Ni O Ni O Ni O V V V V V N N V V V V V V V V V V V V V V V V N N V V V V V V V V V V V", "substrate_atoms": 72, "positions_from_the_learned_potential_A": [[2.93, 5.84, 7.08], [1.47, 1.44, 7.07], [2.93, 2.91, 7.08], [1.47, 4.37, 7.07], [1.47, 1.44, 9.18], [2.93, 2.91, 9.2], [1.47, 4.37, 9.18], [2.93, 5.84, 9.19], [2.94, 2.91, 11.28], [1.47, 4.37, 11.3], [2.94, 5.84, 11.28], [1.47, 1.44, 11.3], [1.47, 4.37, 13.39], [0.0, 5.84, 13.39], [1.47, 1.44, 13.39], [0.0, 2.91, 13.39], [0.0, 5.84, 15.46], [1.47, 1.45, 15.46], [0.0, 2.91, 15.46], [1.47, 4.38, 15.46], [1.47, 1.45, 17.54], [0.0, 2.92, 17.54], [1.47, 4.38, 17.54], [0.0, 5.85, 17.54], [0.0, 2.91, 19.65], [1.47, 4.38, 19.65], [0.0, 5.85, 19.65], [1.47, 1.46, 19.63], [1.47, 4.38, 21.76], [0.0, 5.84, 21.78], [1.47, 1.43, 21.75], [0.0, 2.92, 21.78], [0.0, 11.6, 23.9], [1.47, 1.42, 23.86], [0.01, 2.9, 23.9], [1.47, 4.38, 23.88], [2.93, 11.7, 7.08], [1.47, 7.3, 7.07], [2.93, 8.77, 7.08], [1.47, 10.24, 7.07], [1.47, 7.3, 9.18], [2.93, 8.77, 9.2], [1.47, 10.23, 9.18], [2.93, 11.7, 9.19], [2.94, 8.77, 11.28], [1.47, 10.23, 11.3], [2.94, 11.7, 11.28], [1.47, 7.3, 11.3], [1.47, 10.23, 13.39], [0.0, 11.7, 13.39], [1.47, 7.3, 13.39], [0.0, 8.77, 13.39], [0.0, 11.7, 15.46], [1.47, 7.31, 15.46], [0.0, 8.77, 15.46], [1.47, 10.24, 15.46], [1.47, 7.31, 17.54], [0.0, 8.78, 17.54], [1.47, 10.24, 17.54], [0.0, 11.71, 17.54], [0.0, 8.77, 19.64], [1.47, 10.24, 19.62], [0.0, 11.72, 19.64], [1.47, 7.3, 19.63], [1.47, 10.24, 21.7], [0.0, 0.01, 21.7], [1.47, 7.33, 21.75], [0.0, 8.76, 21.7], [0.01, 5.86, 23.9], [1.47, 7.34, 23.86], [0.0, 8.89, 23.9], [1.47, 10.24, 23.67], [1.48, 10.24, 37.73], [0.02, 8.31, 36.59], [0.02, 0.44, 36.59], [0.01, 5.66, 36.41], [0.01, 3.1, 36.41], [1.48, 4.38, 36.76], [0.01, 10.24, 36.49], [1.48, 10.25, 35.11], [1.48, 1.48, 34.92], [1.48, 7.27, 34.92], [1.48, 4.38, 34.68], [0.02, 0.02, 33.5], [0.02, 8.74, 33.51], [0.02, 2.89, 33.35], [0.02, 5.87, 33.35], [1.48, 10.24, 32.25], [1.48, 1.39, 31.94], [1.48, 7.37, 31.95], [1.48, 4.38, 31.71], [0.01, 2.51, 30.31], [0.01, 6.26, 30.32], [0.02, 11.58, 30.31], [0.02, 8.91, 30.31], [1.48, 10.24, 30.33], [0.01, 4.38, 30.3], [1.48, 4.38, 28.88], [1.48, 7.38, 28.68], [1.48, 1.38, 28.68], [1.49, 10.24, 28.41], [0.01, 5.88, 27.24], [0.01, 2.88, 27.24], [0.02, 8.8, 27.08], [0.02, 11.69, 27.08], [1.48, 4.38, 25.97], [1.48, 7.36, 25.87], [1.48, 1.4, 25.87]], "relaxed_positions_A": [[2.93, 5.84, 7.08], [1.47, 1.44, 7.07], [2.93, 2.91, 7.08], [1.47, 4.37, 7.07], [1.47, 1.44, 9.18], [2.93, 2.91, 9.2], [1.47, 4.37, 9.18], [2.93, 5.84, 9.19], [2.94, 2.91, 11.28], [1.47, 4.37, 11.3], [2.94, 5.84, 11.28], [1.47, 1.44, 11.3], [1.47, 4.37, 13.39], [0.0, 5.84, 13.39], [1.47, 1.44, 13.39], [0.0, 2.91, 13.39], [0.0, 5.84, 15.46], [1.47, 1.45, 15.46], [0.0, 2.91, 15.46], [1.47, 4.38, 15.46], [1.47, 1.45, 17.54], [0.0, 2.92, 17.54], [1.47, 4.38, 17.54], [0.0, 5.85, 17.54], [0.0, 2.92, 19.63], [1.47, 4.39, 19.63], [0.0, 5.85, 19.63], [1.47, 1.47, 19.62], [1.47, 4.39, 21.7], [0.0, 5.85, 21.75], [1.47, 1.44, 21.69], [0.0, 2.93, 21.74], [0.01, 11.63, 23.94], [1.47, 1.45, 23.75], [0.01, 2.92, 23.92], [1.47, 4.4, 23.82], [2.93, 11.7, 7.08], [1.47, 7.3, 7.07], [2.93, 8.77, 7.08], [1.47, 10.24, 7.07], [1.47, 7.3, 9.18], [2.93, 8.77, 9.2], [1.47, 10.23, 9.18], [2.93, 11.7, 9.19], [2.94, 8.77, 11.28], [1.47, 10.23, 11.3], [2.94, 11.7, 11.28], [1.47, 7.3, 11.3], [1.47, 10.23, 13.39], [0.0, 11.7, 13.39], [1.47, 7.3, 13.39], [0.0, 8.77, 13.39], [0.0, 11.7, 15.46], [1.47, 7.31, 15.46], [0.0, 8.77, 15.46], [1.47, 10.24, 15.46], [1.47, 7.31, 17.54], [0.0, 8.78, 17.54], [1.47, 10.24, 17.54], [0.0, 11.71, 17.54], [0.0, 8.79, 19.63], [1.47, 10.25, 19.61], [0.0, 11.71, 19.63], [1.47, 7.3, 19.63], [1.47, 10.25, 21.72], [0.0, 0.0, 21.69], [1.47, 7.35, 21.7], [0.0, 8.78, 21.69], [0.01, 5.87, 23.92], [1.47, 7.34, 23.77], [0.01, 8.89, 23.97], [1.47, 10.26, 23.73], [1.48, 10.22, 37.61], [0.01, 8.3, 36.47], [0.01, 0.43, 36.47], [0.01, 5.65, 36.29], [0.01, 3.09, 36.29], [1.48, 4.37, 36.64], [0.01, 10.23, 36.37], [1.48, 10.23, 34.99], [1.48, 1.47, 34.8], [1.48, 7.26, 34.8], [1.48, 4.37, 34.56], [0.02, 0.01, 33.39], [0.01, 8.73, 33.39], [0.01, 2.88, 33.23], [0.02, 5.86, 33.23], [1.48, 10.23, 32.13], [1.48, 1.38, 31.82], [1.48, 7.36, 31.83], [1.48, 4.37, 31.59], [0.01, 2.49, 30.16], [0.01, 6.24, 30.17], [0.01, 11.58, 30.19], [0.01, 8.89, 30.2], [1.48, 10.24, 30.22], [0.01, 4.37, 30.17], [1.48, 4.37, 28.74], [1.48, 7.39, 28.53], [1.48, 1.35, 28.51], [1.48, 10.22, 28.32], [0.01, 5.89, 27.1], [0.01, 2.87, 27.1], [0.01, 8.85, 26.88], [0.01, 11.64, 26.84], [1.47, 4.39, 25.72], [1.47, 7.35, 25.64], [1.48, 1.44, 25.63]], "largest_force_eV_per_A": 0.063}, "run_times": ["structure search with the learned potential PET-MAD and D3 (108 atoms): 279 s on 16 vCPUs (AMD EPYC).", "r²SCAN+rVV10 potentials and edges of a bulk crystal in our DFT code (4 atoms): 7 s on 16 vCPUs (AMD EPYC).", "HSE06 band edges of a bulk crystal in our DFT code (4 atoms): 9 s on 16 vCPUs (AMD EPYC).", "r²SCAN+rVV10 relaxation of a slab in our DFT code, 6 runs (36 to 108 atoms): 67 to 2,814 s each on 16 vCPUs (AMD EPYC, Intel Xeon).", "r²SCAN+rVV10 single point of a slab in our DFT code, 2 runs (108 atoms): 693 to 1,050 s each on 60 vCPUs (Intel Xeon).", "r²SCAN+rVV10 single point of a slab in our DFT code, 4 runs (36 to 72 atoms): 64 to 240 s each on 16 vCPUs (AMD EPYC, Intel Xeon).", "r²SCAN+rVV10 relaxation of a slab in our DFT code, with no result: 7,639 s on 16 vCPUs (AMD EPYC)."]}